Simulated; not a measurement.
{"formula": "Ra2PoF8", "space_group": "Imm2", "property": "band gap", "method": {"name": "HSE06, without phonons or spin–orbit coupling, but for the values that name the coupling", "program": "dft", "known_error": "We have no test against measurement on compounds of Po or At, and in our tests on 56 of Tl, Pb or Bi, HSE06 without spin–orbit coupling missed the measured gap by 0.5 eV on average, and was usually too wide."}, "notes": ["HSE06's band edges were sought on its k-mesh, at points where the ground state's bands lie at or near their edges, and where its own levels pointed to a narrower gap. So a place that symmetry doesn't fix is usually taken from those bands, and is only rough.", "The change that spin–orbit coupling makes to the gap is from HSE06 made self-consistent with it.", "In our tests on 16 gaps under 4 eV, HSE06 with the coupling was 0.2 eV narrower than measured on average, and it can be 1 eV narrower in an ionic crystal.", "Coordinates of k are in the reciprocal axes of the conventional cell.", "The remaining notes are on the crystal's structure and ground state.", "Nearly all the compounds of Po and Ra from which the hull is built are copies of like elements' compounds, so a missing competing phase is likelier than usual."], "values": {"band_gap_eV": 6.46, "gap_type": "indirect", "valence_top_at": "near k = (0.33, 1, 0)", "conduction_bottom_at": "near k = (0, 0.97, 0.43)", "least_direct_gap_eV": 6.65, "least_direct_gap_at": "near k = (0, 1, 0.34)", "band_gap_with_spin_orbit_eV": 5.14, "least_direct_gap_with_spin_orbit_eV": 5.2}, "structure": {"cell": {"a": 6.073, "b": 12.358, "c": 4.729}, "sites": [["Ra", "4d", 0, 0.3167, 0], ["Po", "2a", 0, 0, 0.1881], ["F", "4c", 0.2582, 0, 0.4897], ["F", "4d", 0, 0.1649, 0.4363], ["F", "8e", 0.2446, 0.1211, 0.9965]], "relaxed_in": "r²SCAN", "starting_structure": "a guess, made by putting other elements into another crystal's structure, with its cell estimated from like compounds, by learned potentials and a fit to DFT's volumes"}, "ground_state": {"method": "r²SCAN", "program": "dft", "energy_above_hull_meV_per_atom": 2, "band_gap_eV": 5.46, "band_gap_with_spin_orbit_eV": 4.24, "magnetic_order": "none"}, "notes_on_the_results": {"notes": ["The remaining notes are on the crystal's structure and ground state.", "The crystal's relaxation began in space group Cm with 11 atoms in the primitive cell, and ended within 0.03 Å of the higher symmetry of space group Imm2."]}, "run_times": {"this_property": ["HSE06 single point with band energies, 2 runs (11 atoms, 36 k-points): 35 s (bands at 6 k-points) and 37 s (bands at 3 k-points) on 16 vCPUs (Intel Xeon).", "HSE06+SOC single point with band energies (11 atoms, 36 k-points, bands at 3 k-points): 9.9 min on 32 vCPUs (Intel Xeon).", "Together these used 5.6 vCPU-hours."]}}